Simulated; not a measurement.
{"series": "Local modes of C_Al(0) across hosts", "what_changes": "the host", "about": "These values are gathered from the members' own records, and the series may have further members that aren't given here. A pair of members is compared in the methods that have both. The methods disagree on it if two put it in opposite orders, each by more than any stated margin, and it's otherwise too close to tell if one is within that margin. Signs are counted likewise. A percentage is null where the mean size is within the margin. Agreement between methods doesn't show that they're right.", "quantities": [{"quantity": "the harmonic wavenumber of the highest local vibrational mode of the defect's light atoms and their neighbours, in cm⁻¹", "methods_and_checks": ["Plane-wave PAW DFT in VASP, by finite displacements, in cells of 64 to 224 sites. Each method relaxes the defect itself, on one fixed lattice. A mode counts as local only outside the host's phonon bands, so a defect with none may still vibrate faster than one whose mode lies in a gap between them. Another method's value is for the mode that is highest in r²SCAN, though it may not be that method's own highest. It's r²SCAN's value times their ratio, which may be from a smaller cell or fewer k-points. A small v is a vacancy. For modes of heavier atoms, r²SCAN passed a check against 45 measured lines in semiconductors, with none in an oxide. It found no mode for one. Its harmonic values of the rest were 2.0% off on average and 9% at worst, and its changes between defects in one host were 8% off, with the right sign in 269 of the 270 that were over 3%. HSE06 was about 2% off, and PBEsol and RPBE 3 to 4% too low."], "members": [{"member": "wurtzite AlN", "note": "In r²SCAN it lies 8% above the host's phonon bands. The light atom with the largest share is C (66%), which is nearest to N at 1.49 Å and N at 1.50 Å.", "r²SCAN": 971.0, "HSE06": 1020.0, "PBEsol": 1002.0, "RPBE": 982.0}, {"member": "α-Al₂O₃", "note": "In r²SCAN it lies 21% above the host's phonon bands. The light atom with the largest share is C (70%), which is nearest to O at 1.41 Å and O at 1.41 Å.", "r²SCAN": 1063.0, "HSE06": 1118.0, "PBEsol": 1073.0, "RPBE": 1054.0}], "agreement": {"margin": 10.0, "all methods": {"on_each_member's_sign": {"agree": 2, "disagree": 0}, "on_each_pair's_order": {"agree": 1, "disagree": 0}}, "HSE06 against r²SCAN": {"on_each_member's_sign": {"agree": 2, "disagree": 0}, "on_each_pair's_order": {"agree": 1, "disagree": 0}, "mean_difference": 52.0, "mean_absolute_difference_as_percent_of_the_mean_size": 5.1, "mean_absolute_difference_in_changes_between_members_as_percent_of_their_mean_size": 6.5}, "PBEsol against r²SCAN": {"on_each_member's_sign": {"agree": 2, "disagree": 0}, "on_each_pair's_order": {"agree": 1, "disagree": 0}, "mean_difference": 20.5, "mean_absolute_difference_as_percent_of_the_mean_size": 2.0, "mean_absolute_difference_in_changes_between_members_as_percent_of_their_mean_size": 22.8}, "RPBE against r²SCAN": {"on_each_member's_sign": {"agree": 2, "disagree": 0}, "on_each_pair's_order": {"agree": 1, "disagree": 0}, "mean_difference": 1.0, "mean_absolute_difference_as_percent_of_the_mean_size": 1.0, "mean_absolute_difference_in_changes_between_members_as_percent_of_their_mean_size": 21.7}}}]}